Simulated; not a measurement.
{"formula": "Sc4N2Se3", "space_group": "C2/m", "property": "infrared spectrum", "method": {"name": "r²SCAN, from the harmonic vibrations at Γ and the Born charges", "program": "dft", "known_error": "In our tests of r²SCAN on 200 measured infrared and Raman lines of 41 crystals, half of the frequencies were within 1.6% and nine in ten within 7%, soft ones worst, but no intensity was compared with a measurement."}, "notes": ["By symmetry, the optical modes are 8Ag + 4Bg, seen in Raman spectra alone; and 4Au + 8Bu, seen in infrared spectra alone.", "Only a few kinds of bond are examined in naming a mode's motion, so it may also stretch others.", "The lines are at their harmonic, transverse frequencies. Stability away from Γ wasn't calculated. Intensities are areas, averaged over directions and for a mole of the formula as it's written. A relative one has the largest as 100, and is null where symmetry forbids the line. Brackets give the direction of the field that is absorbed. Only the main shares of the kinetic energy are given.", "The remaining notes are on the crystal's structure and ground state.", "The gap in r²SCAN is typically 20 to 30% too narrow, by our tests."], "structure": {"cell": {"a": 12.526, "b": 3.687, "c": 9.537, "beta": 128.78}, "sites": [["Sc", "4i", 0.236, 0, 0.3588], ["Sc", "4i", 0.4454, 0, 0.1599], ["N", "4i", 0.3553, 0, 0.6334], ["Se", "2a", 0, 0, 0], ["Se", "4i", 0.1687, 0, 0.7712]], "relaxed_in": "r²SCAN", "starting_structure": "a guess, made by putting other elements into another crystal's structure, and relaxing or resizing it with learned potentials"}, "values": {"infrared_active_lines": 12, "strongest_line_cm-1": 637, "its_intensity_km_per_mol": 4669, "total_intensity_km_per_mol": 11314, "highest_polar_longitudinal_frequency_cm-1": 778, "lines": [{"frequency_cm-1": 76, "symmetry": "Bu (⊥ b)", "relative_intensity": 2, "raman_active": false, "kinetic_energy": "Se 72%, Sc 24%"}, {"frequency_cm-1": 91, "symmetry": "Ag", "relative_intensity": null, "raman_active": true, "kinetic_energy": "Se 92%"}, {"frequency_cm-1": 113, "symmetry": "Bg", "relative_intensity": null, "raman_active": true, "kinetic_energy": "Se 75%, Sc 24%"}, {"frequency_cm-1": 125, "symmetry": "Ag", "relative_intensity": null, "raman_active": true, "kinetic_energy": "Se 57%, Sc 38%"}, {"frequency_cm-1": 134, "symmetry": "Au (∥ b)", "relative_intensity": 6, "raman_active": false, "kinetic_energy": "Sc 70%, Se 24%"}, {"frequency_cm-1": 142, "symmetry": "Bu (⊥ b)", "relative_intensity": 3, "raman_active": false, "kinetic_energy": "Se 62%, Sc 32%"}, {"frequency_cm-1": 155, "symmetry": "Au (∥ b)", "relative_intensity": 0, "raman_active": false, "kinetic_energy": "Se 99%"}, {"frequency_cm-1": 191, "symmetry": "Ag", "relative_intensity": null, "raman_active": true, "kinetic_energy": "Sc 74%, Se 23%"}, {"frequency_cm-1": 193, "symmetry": "Bu (⊥ b)", "relative_intensity": 6, "raman_active": false, "kinetic_energy": "Se 55%, Sc 42%"}, {"frequency_cm-1": 205, "symmetry": "Bu (⊥ b)", "relative_intensity": 6, "raman_active": false, "kinetic_energy": "Se 83%, Sc 17%"}, {"frequency_cm-1": 216, "symmetry": "Bg", "relative_intensity": null, "raman_active": true, "kinetic_energy": "Sc 79%, Se 20%"}, {"frequency_cm-1": 218, "symmetry": "Bg", "relative_intensity": null, "raman_active": true, "kinetic_energy": "Sc 95%"}, {"frequency_cm-1": 219, "symmetry": "Ag", "relative_intensity": null, "raman_active": true, "kinetic_energy": "Sc 76%, Se 22%"}, {"frequency_cm-1": 228, "symmetry": "Au (∥ b)", "relative_intensity": 12, "raman_active": false, "kinetic_energy": "Sc 76%, Se 24%"}, {"frequency_cm-1": 258, "symmetry": "Bu (⊥ b)", "relative_intensity": 16, "raman_active": false, "kinetic_energy": "Sc 80%, Se 18%"}, {"frequency_cm-1": 309, "symmetry": "Ag", "relative_intensity": null, "raman_active": true, "kinetic_energy": "Sc 91%"}, {"frequency_cm-1": 319, "symmetry": "Bu (⊥ b)", "relative_intensity": 0, "raman_active": false, "kinetic_energy": "Sc 98%"}, {"frequency_cm-1": 352, "symmetry": "Au (∥ b)", "relative_intensity": 55, "raman_active": false, "kinetic_energy": "N 87%", "motion": "stretches Sc–N"}, {"frequency_cm-1": 356, "symmetry": "Ag", "relative_intensity": null, "raman_active": true, "kinetic_energy": "Sc 81%, N 18%"}, {"frequency_cm-1": 418, "symmetry": "Bg", "relative_intensity": null, "raman_active": true, "kinetic_energy": "N 99%", "motion": "stretches Sc–N"}, {"frequency_cm-1": 419, "symmetry": "Ag", "relative_intensity": null, "raman_active": true, "kinetic_energy": "N 74%, Sc 26%", "motion": "stretches Sc–N"}, {"frequency_cm-1": 492, "symmetry": "Bu (⊥ b)", "relative_intensity": 35, "raman_active": false, "kinetic_energy": "N 85%", "motion": "stretches Sc–N"}, {"frequency_cm-1": 637, "symmetry": "Bu (⊥ b)", "relative_intensity": 100, "raman_active": false, "kinetic_energy": "N 88%", "motion": "stretches Sc–N"}, {"frequency_cm-1": 719, "symmetry": "Ag", "relative_intensity": null, "raman_active": true, "kinetic_energy": "N 93%", "motion": "stretches Sc–N"}]}, "ground_state": {"method": "r²SCAN", "program": "dft", "energy_above_hull_meV_per_atom": 75, "magnetic_order": "none"}, "notes_on_the_results": {"notes": ["The Born charges, as means over directions and each element's atoms, are 3.81 for Sc, −3.85 for N and −2.51 for Se. A line's dipole needn't follow from the mean Born charges, since their principal values run from 2.80 to 4.70 for Sc, from −5.22 to −2.80 for N and from −3.18 to −1.43 for Se."]}, "run_times": {"this_property": ["r²SCAN DFPT Γ-point phonons, permittivity and Born charges with their ground state (9 atoms, 108 k-points, further k-points of its own for the field's response): 69 s on 16 vCPUs (Intel Xeon)."]}}